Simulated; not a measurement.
{"formula": "Fr2LiCmI6", "space_group": "Fm-3m", "property": "Bader charges", "method": {"name": "r²SCAN+rVV10, with Bader's analysis of the density", "program": "our DFT code", "known_error": "In our tests on over 100 crystals, our DFT code's and VASP's mean charges of an element differed by 0.01 e in the median, and by about 0.3 e at most, in perchlorates, where our DFT code's match a calculation with all the electrons."}, "notes": ["A Bader charge is not an oxidation state: in a salt it's usually smaller, and in an alloy it also counts how the atoms share the space.", "Our own script averages the atoms' charges, and gives any maximum of the density on a bond between two like atoms of a non-metal or metalloid to those atoms.", "The values leave out spin–orbit coupling.", "The remaining notes are on the crystal's structure and ground state.", "Nearly all the compounds of Cm and Fr from which the hull is built are copies of like elements' compounds, so a missing competing phase is likelier than usual.", "The gap of a halide in r²SCAN+rVV10 is typically 25 to 35% too narrow, by our tests.", "With spin–orbit coupling a gap in r²SCAN+rVV10 is usually too narrow, so it needn't be nearer the real one than the gap without.", "r²SCAN+rVV10 can choose the wrong magnetic order, or give one to a crystal that really has none."], "caution": "The crystal's structure or ground state is in some doubt; see the notes after the results.", "values": {"mean_charges_e": {"Fr": 0.85, "Li": 0.91, "Cm": 1.78, "I": -0.73}, "mean_basin_volumes_Å3": {"Fr": 46.9, "Li": 4.1, "Cm": 21.0, "I": 51.8}}, "structure": {"cell": {"a": 11.983}, "sites": [["Fr", "8c", 0.25, 0.25, 0.25], ["Li", "4a", 0, 0, 0], ["Cm", "4b", 0.5, 0.5, 0.5], ["I", "24e", 0.2455, 0, 0]], "relaxed_in": "r²SCAN+rVV10", "starting_structure": "a guess, made by putting other elements into another crystal's structure, with its cell estimated from like compounds, by learned potentials and a fit to DFT's volumes"}, "ground_state": {"method": "r²SCAN+rVV10", "program": "our DFT code", "energy_above_hull_meV_per_atom": 0, "magnetic_order": "antiferromagnetic", "kind_of_order_is_decided_in_this_method": false}, "notes_on_the_results": {"notes": ["The remaining notes are on the crystal's structure and ground state.", "The magnetic order is undecided, since the lowest states are too close to rank with confidence. The spins lie 8.5 Å or more apart and hardly couple, so they would be paramagnetic at all but the lowest temperatures.", "The ground state's band edges weren't searched for again with spin–orbit coupling, so its gap with that may be too wide."]}, "run_times": {"this_property": ["Our DFT code, r²SCAN+rVV10 single point with Bader charges (20 atoms, 64 k-points, spin-polarised): 36 s on 16 vCPUs (AMD EPYC)."]}}